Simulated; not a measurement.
{"property": "nucleation of a metal on a surface: a small cluster, flat against heaped", "metal": "Ir", "atoms": 2, "substrate": "bare RuO₂(110)", "series": ["Ir clusters on bare RuO₂(110), by the number of atoms", "Clusters of 2 atoms on bare RuO₂(110), by the metal", "Clusters of 2 Ir atoms, by the substrate"], "slab": "The slab was cut from the bulk crystal, with 3 trilayers. The lowest is held at the bulk's places. Its cell has 108 atoms. This slab's lowest state is magnetic in r²SCAN+rVV10, and more weakly so in RPBE, which wasn't checked against a measurement.", "method": "Plane-wave PAW DFT, with a dipole correction, a 3×3 k-mesh and 0.15 eV of Gaussian smearing, from which the energies are extrapolated to none. PBEsol (cutoff 510 eV) chose the structures. r²SCAN+rVV10 (570 eV) and RPBE (510 eV) relaxed those again wherever they give a value, with no wider search. All are on r²SCAN+rVV10's lattice. In the DFT code each final energy had a search for lower electronic states with collinear spins, which doesn't try every magnetic order. There is no spin–orbit, zero-point or thermal term, and no vibrations were calculated. The free atom is in each method's lowest state, which needn't be the real atom's.", "search": "The learned potentials PET-MAD-S v1.6.0 and PET-OMat-S v1.0.0 (with D3) and a third one relaxed 350 random, grown and altered starts, and any that split or came within 4.3 Å of its periodic image was dropped. PBEsol at 450 eV on a 2×2 k-mesh shifted off Γ began to relax 20 of their low structures, and went on with 8, of which 3 had the full settings. A potential also chose some of the relaxations' steps, but every structure here ends on DFT's own forces (at most 0.06 eV/Å, or 0.08 in the other relaxed methods).", "definitions": "A cluster is heaped if an atom sits on top of others, or stands over 1.2 Å above one and clearly further from the slab, so an upright one counts. Any other is called flat, and can be tilted, puckered or even three-dimensional. Either may be a saddle. One under which a bond of the slab has parted counts apart, as reacted. Reactions, alloying and defects weren't searched for. But for their difference, the energies are of the lower of flat and heaped, and a positive binding is a gain.", "known_errors": "This method missed our own marks against measurements. In r²SCAN+rVV10, dimers' binding on metals had a median error of 47% (0.09 eV; always guessing the measured median gives 34%), too strong in 6 of 14, with the right sign in 10 of 11 changes over 0.1 eV. Lone atoms' binding, nearly all on metals, had a median error of 26% (0.53 eV; always guessing the measured median gives 15%), too strong in 21 of 26, with the right sign in 48 of 62 changes over 0.1 eV. Whether the flat cluster of six is the lower gave the observed wetting in 50 of 59 pairs, and wrongly said 'wets' in 9 and 'does not wet' in 0, while guessing that metals alone are wetted gets 50. No nitride, silica or passivated face was among these. A search of twice the effort from another seed, on 25 random pairs of this sort, ended over 0.1 eV lower for 8 of 129 structures and as much higher for 1 (by at most 1.2 eV, or 11% of that one's binding against free atoms). It found 6 forms that the first hadn't, and missed 3. With a denser mesh (and a metal one layer thicker) or a wider sheet, the binding per atom of 12 clusters of four against free atoms moved by at most 0.09 eV (2%). Heaped less flat moved by at most 0.11 eV (10% of its mean size), but for one case whose new search missed the lowest heap, by 2.0 eV.", "doubts": ["Some of these results are doubtful; see the notes after them."], "energies_eV": {"heaped less flat, for the whole cluster (positive if flat is lower)": {"PBEsol": 1.79, "RPBE": 1.44}, "binding per atom, against lone adatoms": {"PBEsol": 0.82, "r²SCAN+rVV10": 0.75, "RPBE": 0.48}, "binding of the last atom, against a lone adatom": {"PBEsol": 1.63, "r²SCAN+rVV10": 1.5, "RPBE": 0.95}, "energy per atom over the bulk metal": {"PBEsol": 2.81, "r²SCAN+rVV10": 2.88, "RPBE": 2.43}, "binding per atom, against free atoms": {"PBEsol": 5.57, "r²SCAN+rVV10": 4.7, "RPBE": 4.1}}, "agreement_on_the_sign": {"heaped less flat, for the whole cluster (positive if flat is lower)": "all 2 methods agree", "binding per atom, against lone adatoms": "all 3 methods agree"}, "changes_of_form": ["In r²SCAN+rVV10 the heaped cluster became flat."], "reacted_over_the_lowest_intact_in_PBEsol_eV": -1.04, "structures_in_PBEsol": {"surface_cell_ang": [[11.25, 0.0], [-4.16, 10.45]], "flat": {"shape": "a line", "raised_atoms": 0, "distances_between_neighbours_ang": [2.25], "each_atom's_nearest_in_the_slab_ang": ["O 1.93", "O 1.93"], "heights_over_the_clean_slab's_highest_atom_but_H_ang": [1.07, 1.07], "largest_move_of_a_slab_atom_but_H_ang": 0.46, "bader_charge_e": 0.66, "atoms'_Hirshfeld_moments_muB": [0.0, 0.0], "moment_of_the_cell_muB": 3.8, "work_function_eV": 5.24, "binding_within_the_cluster_lifted_off_and_frozen_eV": 5.33, "binding_of_that_frozen_cluster_to_the_slab_eV": 5.82, "distance_to_its_periodic_image_ang": 9.6, "atoms_from_its_middle_ang": ["Ir 0.32 1.08 0.00", "Ir -0.32 -1.08 0.00"], "nearest_slab_atoms_ang": ["O -1.58 -2.30 -0.79", "O 1.58 2.30 -0.79", "Ru 0.00 0.00 -2.25", "O 0.65 -1.90 -2.40", "O -0.64 1.91 -2.40", "O -1.99 -0.09 -2.29", "O 1.99 0.09 -2.29", "Ru -0.49 -3.45 -2.17", "Ru 0.49 3.45 -2.17"]}, "heaped": {"shape": "a line", "raised_atoms": 1, "distances_between_neighbours_ang": [2.19], "each_atom's_nearest_in_the_slab_ang": ["O 3.75", "O 1.96, O 2.06"], "heights_over_the_clean_slab's_highest_atom_but_H_ang": [2.49, 0.65], "largest_move_of_a_slab_atom_but_H_ang": 0.19, "bader_charge_e": 0.49, "atoms'_Hirshfeld_moments_muB": [0.9, 0.3], "moment_of_the_cell_muB": 2.8, "work_function_eV": 5.11, "binding_within_the_cluster_lifted_off_and_frozen_eV": 5.39, "binding_of_that_frozen_cluster_to_the_slab_eV": 3.96, "distance_to_its_periodic_image_ang": 10.6, "atoms_from_its_middle_ang": ["Ir -0.41 -0.42 0.92", "Ir 0.41 0.42 -0.92"], "nearest_slab_atoms_ang": ["O 0.69 2.31 -1.40", "O 1.00 -0.17 -2.80", "Ru -1.06 -0.27 -2.80", "Ru 2.09 1.49 -2.70", "O 3.35 0.57 -1.57", "O -1.68 1.62 -2.77", "O -0.40 -2.15 -2.73", "Ru 1.56 -2.06 -2.87"]}, "reacted": {"shape": "a line", "distances_between_neighbours_ang": [2.49], "each_atom's_nearest_in_the_slab_ang": ["O 1.78, O 1.90", "O 1.86, O 2.07"], "heights_over_the_clean_slab's_highest_atom_but_H_ang": [1.19, 0.47], "slab_bonds_parted": {"O–Ru": 3}, "largest_move_of_a_slab_atom_but_H_ang": 2.43, "bader_charge_e": 1.17, "atoms'_Hirshfeld_moments_muB": [0.0, 0.0], "moment_of_the_cell_muB": 5.1, "work_function_eV": 5.35, "distance_to_its_periodic_image_ang": 9.0, "atoms_from_its_middle_ang": ["Ir -0.71 0.95 0.36", "Ir 0.71 -0.95 -0.36"], "nearest_slab_atoms_ang": ["O -1.85 2.25 -0.11", "O 0.26 -0.36 1.34", "O 1.45 -2.21 -1.84", "Ru 2.60 -0.58 -1.94", "Ru -0.13 1.04 -2.06", "Ru -0.60 -2.34 -2.09", "O -1.26 -0.49 -2.29", "O 1.30 0.23 -3.20", "O 3.85 -1.51 -0.83", "O 1.01 2.67 -1.96"]}}, "lone_adatom": {"binding_against_the_free_atom_eV": {"PBEsol": 4.75, "r²SCAN+rVV10": 3.95, "RPBE": 3.62}, "in_PBEsol": {"each_atom's_nearest_in_the_slab_ang": ["O 1.79, O 1.79"], "heights_over_the_clean_slab's_highest_atom_but_H_ang": [0.96], "largest_move_of_a_slab_atom_but_H_ang": 0.58, "bader_charge_e": 0.83, "atoms'_Hirshfeld_moments_muB": [-0.1], "moment_of_the_cell_muB": 5.0, "work_function_eV": 5.11}}, "free_atom's_unpaired_electrons": {"PBEsol": 3.0, "r²SCAN+rVV10": 3.0, "RPBE": 3.0}, "bulk_metal_cohesive_energy_eV": {"PBEsol": 8.38, "r²SCAN+rVV10": 7.58, "RPBE": 6.53}, "clean_slab_in_PBEsol": {"work_function_eV": 5.39}, "notes_on_the_results": {"doubts": ["Under the heaped cluster, the slab's own moment changed by -5 μB in PBEsol.", "With 1 and 2 Ir a reacted structure lies lower in PBEsol, so the intact ones that the energies use are only metastable.", "The clean slab is magnetic in PBEsol, r²SCAN+rVV10 and RPBE, which may be an artefact, and the energies there include whatever of that magnetism the metal quenches."]}, "run_times": ["relaxations with a learned potential, and not DFT, 6 runs (109 to 110 atoms): 1 to 13 s each on one shared H100.", "search for a cluster's structures on the learned potential PET-MAD-S v1.6.0, 2 runs (109 to 110 atoms): 277 to 618 s each on 8 vCPUs (AMD EPYC, Intel Xeon).", "search for a cluster's structures on the learned potential PET-OMat-S v1.0.0, 2 runs (109 to 110 atoms): 424 to 825 s each on 8 vCPUs (AMD EPYC).", "PBEsol points of a first look at a cluster, in the DFT code, 14 runs (109 to 110 atoms): 144 to 654 s each on 16 vCPUs (AMD EPYC, Intel Xeon).", "PBEsol points of a first look at a cluster (first steps chosen on PET-MAD-S v1.6.0, corrected to them), in the DFT code, 8 runs (109 to 110 atoms): 185 to 812 s each on 16 vCPUs (AMD EPYC, Intel Xeon).", "PBEsol points of a first look at a cluster (first steps chosen on PET-OMat-S v1.0.0, corrected to them), in the DFT code, 7 runs (109 to 110 atoms): 194 to 449 s each on 16 vCPUs (AMD EPYC).", "PBEsol points that relax a cluster (first steps chosen on PET-MAD-S v1.6.0, corrected to them), in the DFT code, 3 runs (109 to 110 atoms): 227 to 267 s each on 16 vCPUs (AMD EPYC, Intel Xeon).", "PBEsol points that relax a cluster, in the DFT code, 5 runs (109 to 110 atoms): 144 to 242 s each on 16 vCPUs (AMD EPYC).", "PBEsol points that relax a cluster (first steps chosen on PET-OMat-S v1.0.0, corrected to them), in the DFT code, 2 runs (110 atoms): 562 to 881 s each on 16 vCPUs (AMD EPYC, Intel Xeon).", "PBEsol points that relax a cluster, with the search for lower states (first steps chosen on PET-MAD-S v1.6.0, corrected to them), in the DFT code, 3 runs (109 to 110 atoms): 351 to 529 s each on 32 vCPUs (AMD EPYC).", "PBEsol points that relax a cluster, with the search for lower states, in the DFT code, 2 runs (109 to 110 atoms): 382 to 463 s each on 32 vCPUs (AMD EPYC).", "r²SCAN+rVV10 points that relax a cluster, with the search for lower states (first steps chosen on PET-MAD-S v1.6.0, corrected to them), in the DFT code, 2 runs (110 atoms): 597 to 2,150 s each on 32 vCPUs (AMD EPYC).", "RPBE points that relax a cluster, with the search for lower states (first steps chosen on PET-MAD-S v1.6.0, corrected to them), in the DFT code, 2 runs (110 atoms): 612 to 835 s each on 32 vCPUs (AMD EPYC).", "PBEsol single points of a cluster lifted off its slab, with the search for lower states, in the DFT code, 2 runs (2 atoms): 22 to 26 s each on 8 vCPUs (AMD EPYC).", "r²SCAN+rVV10 points that relax a cluster, with the search for lower states, in the DFT code, 2 runs (109 to 110 atoms): 700 to 845 s each on 32 vCPUs (AMD EPYC).", "r²SCAN+rVV10 relaxation of a clean slab (108 atoms): 725 s on 16 vCPUs (AMD EPYC).", "PBEsol relaxation of a clean slab, 2 runs (108 atoms): 105 to 591 s each on 16 vCPUs (AMD EPYC).", "test of whether clusters break a slab's bonds, on the learned potential PET-MAD-S v1.6.0 (112 atoms): 399 s on 4 vCPUs (AMD EPYC).", "test of whether clusters break a slab's bonds, on the learned potential PET-OMat-S v1.0.0 (112 atoms): 304 s on 4 vCPUs (AMD EPYC).", "drawing of a cluster's random starts, 14 runs (109 to 114 atoms): 2 to 4 s each on 4 vCPUs (AMD EPYC).", "RPBE relaxation of a clean slab, 2 runs (108 atoms): 111 to 871 s each on 16 vCPUs (AMD EPYC, Intel Xeon).", "RPBE points that relax a cluster, with the search for lower states, in the DFT code (109 atoms): 552 s on 32 vCPUs (AMD EPYC).", "PBEsol single point of a clean slab, with the search for lower states, in the DFT code (108 atoms): 368 s on 16 vCPUs (AMD EPYC).", "PBEsol states of a free atom in the DFT code (1 atoms): 33 s on 8 vCPUs (AMD EPYC).", "PBEsol relaxation of a bulk metal in the DFT code (1 atoms): 8 s on 8 vCPUs (AMD EPYC).", "r²SCAN+rVV10 single point of a clean slab, with the search for lower states, in the DFT code (108 atoms): 645 s on 16 vCPUs (AMD EPYC).", "r²SCAN+rVV10 states of a free atom in the DFT code (1 atoms): 242 s on 8 vCPUs (AMD EPYC).", "r²SCAN+rVV10 relaxation of a bulk metal in the DFT code (1 atoms): 12 s on 8 vCPUs (AMD EPYC).", "RPBE single point of a clean slab, with the search for lower states, in the DFT code (108 atoms): 355 s on 16 vCPUs (AMD EPYC).", "RPBE states of a free atom in the DFT code (1 atoms): 68 s on 8 vCPUs (AMD EPYC).", "RPBE relaxation of a bulk metal in the DFT code (1 atoms): 8 s on 8 vCPUs (AMD EPYC)."]}